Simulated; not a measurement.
{"formula": "YAgAs2", "space_group": "Pnma", "property": "Bader charges", "method": {"name": "r²SCAN, with Bader's analysis of the density", "program": "our DFT code", "known_error": "In our tests on over 100 crystals, our DFT code's and VASP's mean charges of an element differed by 0.01 e in the median, and by about 0.3 e at most, in perchlorates, where our DFT code's match a calculation with all the electrons."}, "notes": ["Sites are numbered by element in the order of the structure's list, and are given only where an element's atoms differ by 0.05 e or more.", "A Bader charge is not an oxidation state: in a salt it's usually smaller, and in an alloy it also counts how the atoms share the space.", "Our own script averages the atoms' charges, and gives any maximum of the density on a bond between two like atoms of a non-metal or metalloid to those atoms.", "Electrons between the atoms, as in an electride, count as an atom's unless the density has a maximum there."], "structure": {"cell": {"a": 21.078, "b": 3.95, "c": 3.969}, "sites": [["Y", "4c", 0.1133, 0.25, 0.2327], ["Ag", "4c", 0.25, 0.25, 0.7316], ["As", "4c", 0.0015, 0.25, 0.7078], ["As", "4c", 0.3427, 0.25, 0.2323]], "relaxed_in": "r²SCAN", "starting_structure": "a guess, made by putting other elements into another crystal's structure, and relaxing or resizing it with learned potentials"}, "values": {"mean_charges_e": {"Y": 1.79, "Ag": 0.01, "As": -0.9}, "charges_of_unlike_sites_e": {"As1": -0.62, "As2": -1.17}, "mean_basin_volumes_Å3": {"Y": 15.4, "Ag": 17.9, "As": 24.7}}, "ground_state": {"method": "r²SCAN", "program": "our DFT code", "energy_above_hull_meV_per_atom": 44, "magnetic_order": "none"}, "run_times": {"this_property": ["Our DFT code, r²SCAN single point with Bader charges (16 atoms, 280 k-points): 25 s on 16 vCPUs (AMD EPYC)."]}}